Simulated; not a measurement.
{"property": "cleavage with guests", "host": "Al", "host_structure": "fcc", "plane": "(1 1 1)", "guest": "H between sites", "coverage": "7.26 per nm², which is 1 in 2 of the plane's own cells", "series": ["The cleavage of fcc Al on (1 1 1), with guests between sites, 1 in 2 cells", "The cleavage of fcc Al on (1 1 1), with H between sites"], "definition": "The guests lie in an ordered sheet at the cut. The work of separation is the energy to part the crystal at a cut, per unit area, and so is the sum of the two new faces' energies. The rigid one moves the two sides apart with no atom relaxed, and the traction is its slope with the opening. The relaxed work's change for each guest is the guest's energy on the new face less that in the crystal, which is the segregation energy in Rice and Wang's theory of embrittlement. A negative one weakens the crystal. The number of guests is fixed, as in a fast fracture, and every cell is neutral. The relaxed work takes them from their lowest form in the crystal to their lowest on a face, and the rigid one parts the crystal as it has relaxed around them. The rigid values are those of one cut. The cut one layer further along, or one that leaves the guests on the other half, can be weaker. Other defects of the same atoms in the crystal, such as a guest on a host atom's site, with that atom pushed out, weren't searched, and may be lower. The z axis is the plane's normal, so a slab's upper face is (1 1 1).", "method": "r²SCAN in VASP 6.6.1 (a patched build), on 14 sites that are 16.1 Å thick, in a cell of 2.82 × 4.88 Å, with about 12.5 Å of vacuum once they're apart. The learned potential PET-MAD ranked the plane's cuts, of which r²SCAN's lowest was taken, and searched the clean faces for a reconstruction in this cell. It then relaxed the guest from a grid over the faces and from just under them, and from the crystal's empty spheres near the cut, in 141 relaxations. r²SCAN relaxed the lowest forms, and every value and structure here is DFT's. In the crystal the plane's lattice and the cell's lean were held, and its height relaxed on the coarser mesh, so the traction at no opening isn't quite zero. The guest was given no moment of its own in its relaxations. Proposed forms in which a layer peels off, or a whole dense plane of a clean face slides onto other sites, were left out, since in a metastable crystal they begin another phase. The slab's middle, with 2 of its atoms, was held as in the crystal. The rest was relaxed on 96 k-points, and the energy is on 242 k-points, with Methfessel–Paxton smearing of 0.4 eV and, where its faces differ, a dipole correction. A relaxation had that only if the slab has a gap and its two vacuum levels differ by over 1 eV. The closed cell has the same points in the plane, and its cut was opened by lengthening its third vector, with fewer points along that as it opens, which can move the curve's tail by up to 3% of the work. All values are from plane waves to 600 eV and the PAW datasets Al and H_GW. Stresses were corrected for the basis's Pulay stress. The clean cells were run without spin. PBEsol, RPBE and r²SCAN+rVV10 repeated the key energies, and the traction at r²SCAN's peak, as single points on its structures, strained to their own lattices, but for r²SCAN+rVV10, which is on r²SCAN's. The other functionals had the starting moments of r²SCAN's magnetic states, and tried no others. Bader's charges are from critic2. Neighbours are listed out to 3.44 Å, or to 1.22 times the nearest one's distance if that is more, and gaps are those on the k-mesh. There is no spin–orbit coupling, zero-point motion or temperature.", "known_errors": "On the cases calculated so far, the main method passed its check against published measurements, most of them taken from abstracts or at second hand: against hydrogen's measured heats of adsorption on metals, less those of solution, the sign was right in 16 of 16. The size was off by 27% (0.19 eV) at the median of 16, and typically 1.3 times the measured one, and the order was right in 96% of the pairs whose measurements differ by over 30%. In a few tests, a finer k-mesh, a thicker slab or single points in a second code, our DFT code, moved a guest's change in the relaxed work by about 0.01 eV, or under 1% of its cell's work. A harder search of 9 random cases moved none by over 0.01 eV. Those forms are included, but a face, or a guest on a site, may have a lower one too. The changes in the rigid work and the traction depend far more on the guest's form, and on how it lies to the cut: with N in AlN, two equally low forms give the first as 0.0 and −1.0 eV. ", "change_in_the_relaxed_work_eV_per_guest": {"r2SCAN": -0.62, "PBEsol": -0.51, "RPBE": -0.54, "r2SCAN+rVV10": -0.61}, "agreement_on_that_change": "The methods agree on the sign. They span 0.11 eV, or 19% of their mean size.", "change_in_the_relaxed_work_percent": {"r2SCAN": -38.3, "PBEsol": -29.9, "RPBE": -39.9, "r2SCAN+rVV10": -32.4}, "change_in_the_rigid_work_eV_per_guest": {"r2SCAN": -0.55, "PBEsol": -0.44, "RPBE": -0.48, "r2SCAN+rVV10": -0.54}, "change_in_the_peak_traction_percent": {"r2SCAN": -36.0, "PBEsol": -26.2, "RPBE": -31.9, "r2SCAN+rVV10": -34.5}, "agreement_on_the_traction's_change": "The methods agree on the sign. They span 9.8 percentage points, or 30% of their mean size.", "relaxed_work_of_separation_J_per_m2": {"with_guests": {"r2SCAN": 1.163, "PBEsol": 1.365, "RPBE": 0.906, "r2SCAN+rVV10": 1.487}, "clean": {"r2SCAN": 1.884, "PBEsol": 1.946, "RPBE": 1.506, "r2SCAN+rVV10": 2.2}}, "peak_traction_GPa": {"with_guests": {"r2SCAN": 8.68, "PBEsol": 9.0, "RPBE": 7.37, "r2SCAN+rVV10": 9.16}, "clean": {"r2SCAN": 13.6, "PBEsol": 12.2, "RPBE": 10.8, "r2SCAN+rVV10": 14.0}}, "cut": {"bonds_broken_in_the_cell": "6 Al–Al of 2.82 Å", "outermost_atoms": "2 Al on both faces", "gap_between_its_atomic_planes_ang": 2.3}, "perfect_crystal_r2SCAN": {"space_group": "Fm-3m (225)", "conventional_cell_to_which_the_indices_refer": {"a_ang": 3.988}, "atoms": [{"element": "Al", "neighbours_ang": "12 Al at 2.820", "bader_charge_e": 0.0}]}, "guest_in_the_crystal_r2SCAN": {"distance_from_the_cut's_middle_ang": 0.5, "neighbours_ang": "4 Al at 1.838, 2 H at 2.820, 2 Al at 3.234, 1 Al at 3.261, 2 Al at 3.304, 4 Al at 3.367, 2 Al at 3.414", "bader_charge_e": -1.22, "expansion_along_the_normal_on_the_coarser_mesh_ang": 0.19, "that_on_the_finer_mesh_estimated_from_its_remaining_stress_ang": 0.24, "starts_on_the_coarser_mesh": [{"start": "one of the search's", "ended": "as the one given"}, {"start": "one of the search's", "energy_eV": 0.05, "distance_from_the_cut's_middle_ang": 0.0, "neighbours_ang": "4 Al at 2.028, 2 Al at 2.045, 2 H at 2.820, 2 Al at 3.437"}, {"start": "a shake of the best", "energy_eV": 0.0}], "structure": {"cell_ang": [[2.82, 0.0, 0.0], [0.0, 4.884, 0.0], [-1.41, 0.814, 16.308]], "atoms_ang": ["Al 1.417 0.766 1.232", "Al 2.827 1.624 3.518", "Al 4.237 2.436 5.850", "Al 5.647 3.255 8.163", "Al 7.057 4.067 10.476", "Al 8.467 4.893 12.788", "Al 9.877 5.676 15.180", "Al 2.827 3.337 1.319", "Al 4.237 4.075 3.586", "Al 5.647 4.889 5.870", "Al 7.057 5.699 8.166", "Al 8.467 6.508 10.464", "Al 9.877 7.306 12.751", "Al 11.287 8.112 14.997", "H 4.237 2.467 0.526"]}}, "guest_on_a_face_r2SCAN": {"face": "upper", "height_over_the_host's_outermost_atom_ang": 0.94, "neighbours_ang": "1 Al at 1.899, 1 Al at 1.911, 1 Al at 1.927, 2 H at 2.820, 1 Al at 3.371, 2 Al at 3.400", "bader_charge_e": -0.96, "work_function_eV": {"upper_face": 3.86, "lower_face": 4.1}, "starts_on_the_coarser_mesh": [{"start": "one of the search's", "ended": "as the one given"}, {"start": "one of the search's", "energy_eV": 0.0}, {"start": "one of the search's", "energy_eV": 0.1, "face": "upper", "height_over_the_host's_outermost_atom_ang": 1.6, "neighbours_ang": "1 Al at 1.604, 2 H at 2.820, 1 Al at 3.219, 1 Al at 3.270, 1 Al at 3.331, 1 Al at 3.353"}, {"start": "one of the search's", "energy_eV": 0.49, "outer_plane_slid_by_ang": 1.64, "face": "upper", "height_over_the_host's_outermost_atom_ang": -1.69, "neighbours_ang": "1 Al at 1.692, 1 Al at 1.727, 2 H at 2.820, 4 Al at 3.044, 2 Al at 3.255, 2 Al at 3.274, 2 Al at 3.289, 2 Al at 3.307"}, {"start": "a shake of the best", "energy_eV": 0.0}], "structure": {"cell_ang": [[2.82, 0.0, 0.0], [0.0, 4.884, 0.0], [0.0, 0.0, 26.3]], "atoms_ang": ["Al 1.410 0.812 6.209", "Al 2.821 1.625 8.530", "Al 4.231 2.439 10.836", "Al 5.640 3.256 13.158", "Al 7.050 4.081 15.475", "Al 8.464 4.880 17.825", "Al 9.875 5.720 20.073", "Al 2.820 3.252 6.203", "Al 4.230 4.066 8.531", "Al 5.640 4.881 10.834", "Al 7.050 5.699 13.158", "Al 8.460 6.501 15.457", "Al 9.873 7.333 17.749", "Al 11.281 8.068 20.067", "H 1.421 4.072 21.017"]}}, "clean_slab_r2SCAN": {"work_function_eV": 4.08, "largest_move_from_the_crystal's_sites_ang": 0.04}, "rigid_opening_with_guests_r2SCAN": {"columns": ["opening_ang", "energy_J_per_m2", "traction_GPa"], "rows": ["0 | 0.0 | -1.07", "0.25 | 0.11 | 7.78", "0.4 | 0.236 | 8.68", "0.45 | 0.279 | 8.61", "0.65 | 0.441 | 7.5", "0.9 | 0.607 | 5.99", "1.4 | 0.852 | 3.97", "2.2 | 1.08 | 1.96", "apart | 1.246 | –"]}, "rigid_opening_clean_r2SCAN": {"columns": ["opening_ang", "energy_J_per_m2", "traction_GPa"], "rows": ["0 | 0.0 | 0.14", "0.25 | 0.164 | 11.0", "0.45 | 0.414 | 13.5", "0.49 | 0.467 | 13.6", "0.65 | 0.68 | 12.9", "0.9 | 0.973 | 10.4", "1.4 | 1.376 | 5.9", "2.2 | 1.686 | 2.43", "apart | 1.887 | –"]}, "run_times": ["r²SCAN relaxation of the crystal, in VASP (1 atoms): 97 s on 16 vCPUs (AMD EPYC).", "a search of cuts and their faces on the learned potential PET-MAD (7 atoms): 77 s on 16 vCPUs (AMD EPYC).", "r²SCAN relaxation of a slab, in VASP, 6 runs (7 to 15 atoms): 46 to 1,217 s each on 16 vCPUs (AMD EPYC).", "r²SCAN relaxation of a slab, from a shake, in VASP, 3 runs (7 to 15 atoms): 198 to 369 s each on 16 vCPUs (AMD EPYC).", "a search of faces in a wider cell on the learned potential PET-MAD (14 atoms): 70 s on 16 vCPUs (AMD EPYC).", "a search of a guest's sites on the learned potential PET-MAD (14 atoms): 65 s on 16 vCPUs (AMD EPYC).", "r²SCAN single point of the closed cell, in VASP, 3 runs (14 to 15 atoms): 161 to 302 s each on 16 vCPUs (AMD EPYC, Intel Xeon).", "r²SCAN single point of a slab, in VASP, 4 runs (14 to 15 atoms): 205 to 655 s each on 16 vCPUs (AMD EPYC).", "r²SCAN single point of a partly opened cut, in VASP, 14 runs (14 to 15 atoms): 231 to 1,811 s each on 16 vCPUs (AMD EPYC, Intel Xeon).", "PBEsol relaxation of the crystal, in VASP (1 atoms): 20 s on 16 vCPUs (AMD EPYC).", "PBEsol single point of the closed cell, in VASP, 2 runs (14 to 15 atoms): 90 to 120 s each on 16 vCPUs (AMD EPYC, Intel Xeon).", "PBEsol single point of a slab, in VASP, 4 runs (14 to 15 atoms): 86 to 203 s each on 16 vCPUs (AMD EPYC, Intel Xeon).", "PBEsol single point of a partly opened cut, in VASP, 2 runs (14 to 15 atoms): 98 to 132 s each on 16 vCPUs (AMD EPYC, Intel Xeon).", "RPBE relaxation of the crystal, in VASP (1 atoms): 23 s on 16 vCPUs (AMD EPYC).", "RPBE single point of the closed cell, in VASP, 2 runs (14 to 15 atoms): 108 to 168 s each on 16 vCPUs (AMD EPYC).", "RPBE single point of a slab, in VASP, 4 runs (14 to 15 atoms): 63 to 213 s each on 16 vCPUs (AMD EPYC, Intel Xeon).", "RPBE single point of a partly opened cut, in VASP, 2 runs (14 to 15 atoms): 130 to 164 s each on 16 vCPUs (AMD EPYC).", "r²SCAN+rVV10 single point of the closed cell, in VASP, 2 runs (14 to 15 atoms): 112 to 401 s each on 16 vCPUs (AMD EPYC).", "r²SCAN+rVV10 single point of a slab, in VASP, 4 runs (14 to 15 atoms): 293 to 763 s each on 16 vCPUs (AMD EPYC, Intel Xeon).", "r²SCAN+rVV10 single point of a partly opened cut, in VASP, 2 runs (14 to 15 atoms): 308 to 335 s each on 16 vCPUs (AMD EPYC, Intel Xeon).", "a search of a guest's sites under the faces on the learned potential PET-MAD (14 atoms): 36 s on 16 vCPUs (Intel Xeon).", "a search of a guest's sites in the crystal on the learned potential PET-MAD (14 atoms): 47 s on 16 vCPUs (Intel Xeon).", "r²SCAN relaxation of the crystal with its guest, in VASP, 2 runs (15 atoms): 275 to 523 s each on 16 vCPUs (AMD EPYC).", "r²SCAN relaxation of the crystal with its guest, from a shake, in VASP (15 atoms): 749 s on 16 vCPUs (AMD EPYC)."]}